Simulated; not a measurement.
{"subject": "Diffusion of W along the Σ3 (111)[1-10] symmetric tilt boundary of Rh (fcc)", "series": ["Solutes and the host's own atoms diffusing along the Σ3 (111)[1-10] symmetric tilt boundary of Rh (fcc), in which the moving element changes", "Diffusion of W along grain boundaries of Rh (fcc), in which the boundary changes", "Diffusion of W along the Σ3 (111)[1-10] symmetric tilt boundary of metals, in which the host changes"], "method": "Plane-wave PAW r²SCAN, at a cutoff of 450 eV, with no spin–orbit coupling, zero-point energy, tunnelling or entropy. The periodic cell has 144 sites and one defect, 9.3 Å from its images. Its size is fixed, as are the atoms at its second boundary, 13.2 Å away. The perfect crystal's cell has 108 sites, and meshes that are about as dense. A learned potential proposed the defect's forms and the hops between them, some of several atoms at once, within about 4.5 Å of the boundary. An optimiser of ours then relaxed on r²SCAN's forces the forms that might be lowest, and the forms and saddles of the lowest routes, aiming at 0.03 eV/Å, on 6 k-points and with a Gaussian smearing of 0.25 eV. Those runs had no spin. It passed by those of the host's hops that the potential, corrected by the case's DFT results, put about 0.3 eV or more under their route's top. Hops in which atoms pass from site to site in a ring round the cell were left out. Each relaxed hop was traced from end to end, in steps that move no atom by more than about 1 Å, so a short one may have no points but its ends and its top. No frequencies were calculated. Each energy is a single point on 30 k-points, with a search for lower electronic states, extrapolated from a smearing of 0.15 eV. There the program solves a few k-points and interpolates to the rest, and the search's trials take a coarser mesh. The other methods are such single points on r²SCAN's deciding structures, on 30 k-points, scaled to their own volume of Rh: PBEsol (360 eV, lengths × 0.9943) and RPBE (360 eV, lengths × 1.0142). Lengths, charges and moments are r²SCAN's. A route is a chain of hops that carries W on without end, at least partly along the named direction, and its migration barrier is its highest point over that defect's lowest form. A guest and its vacancy or extra atom travel together, within about half the cell's width, so routes on which they part are left out. Each activation energy counts from the lowest state in its own cell, so where the boundary binds the mover it can have a higher one than the crystal and still carry more. An activation energy adds the cost of forming that defect from the lowest state of W in the same cell, with the host's atoms taken from or given to the perfect crystal.", "known_errors": "In random cases without a gap, a second search, twice as hard and on another potential, changed the easiest direction's value by 0.03 eV on average (2% of the mean value), and by over 0.1 eV in 4 of 32, and the other direction's by 0.02 eV on average (1% of the mean value), and by over 0.1 eV in 3 of 32. In tests, mostly of metals' grain boundaries, a new search in a cell of about twice the area changed the easiest direction's value by 0.15 eV on average (8% of the mean value), and by over 0.1 eV in 7 of 12, and the other direction's by 0.13 eV on average (6% of the mean value), and by over 0.1 eV in 3 of 11. One ordered boundary or interface at 0 K isn't a real one, which is more disordered and has many routes.", "lab_check": "This sort missed its lab check, of activation energies in metals. Differences between guests in one metal were off by 0.41 eV, or 148% of their measured size. Differences between metals' self-diffusion were off by 0.50 eV, or 54% of their measured size. Most guests' measurements are of the triple product, which includes segregation, and were compared with the route's top over the guest in the perfect crystal. The median of three of our higher-energy boundaries stood for a polycrystal. Each was taken in its easiest direction, though a real polycrystal needs the harder ones too.", "clean_boundary": {"method": "r²SCAN", "crystal": "fcc", "sigma": 3, "disorientation_deg": 60.0, "energy_J_m2": 0.133, "excess_volume_A": 0.0, "work_of_separation_J_m2": 4.39, "roomiest_hole_radius_A": 1.9, "roomiest_hole_radius_in_the_bulk_A": 1.9, "repeat_in_coincidence_cells": 1, "found_by": "A search of 3,485 trials on interatomic potentials, ranked by the learned PET-MAD, varied the grains' slide, the boundary's number of atoms and its repeat, at the crystal's composition. r²SCAN relaxed the lowest candidates, and this is the lowest of those that ended soundly, or the simplest that ties with it."}, "in_the_perfect_crystal": [{"defect": "W on a site", "searched": {"PET-MAD": {"starts": 5, "forms": 1}, "r²SCAN": {"forms": 1}}, "forms": [{"form": "A", "W": {"neighbours_A": {"Rh": [2.67, 2.67, 2.67, 2.67, 2.67, 2.67, 2.67, 2.67, 2.67, 2.67, 2.67, 2.67]}, "next_atom_beyond_those_A": 3.8, "Voronoi_volume_A3": 13.5, "from_the_nearest_Rh_site_A": 0.0, "Bader_charge_e": 1.19}, "over_the_lowest_form_eV": {"r²SCAN": 0.0}}], "lowest_form_over_the_lowest_state_of_W_here_eV": {"r²SCAN": 0.0, "PBEsol": 0.0, "RPBE": 0.0}}, {"defect": "W in place of Rh, with one Rh vacancy", "searched": {"PET-MAD": {"starts": 20, "forms": 6, "paths": 12}, "r²SCAN": {"forms": 3, "paths": 1}}, "forms": [{"form": "A", "W": {"neighbours_A": {"Rh": [2.65, 2.65, 2.65, 2.65, 2.67, 2.67, 2.68, 2.69, 2.69, 2.69, 2.69, 2.72]}, "next_atom_beyond_those_A": 3.78, "Voronoi_volume_A3": 13.5, "from_the_nearest_Rh_site_A": 0.04, "Bader_charge_e": 1.2}, "emptiest_Rh_site_before_it_was_emptied": {"neighbours_A": {"Rh": [2.69, 2.69, 2.69, 2.69, 2.69, 2.69, 2.69, 2.69, 2.69, 2.69, 2.69, 2.69]}, "next_atom_beyond_those_A": 3.8, "Voronoi_volume_A3": 13.7}, "nearest_atom_to_that_site_now_A": 2.64, "W_to_that_A": 5.33, "over_the_lowest_form_eV": {"r²SCAN": 0.0}}, {"form": "B", "W": {"neighbours_A": {"Rh": [2.67, 2.67, 2.67, 2.67, 2.67, 2.67, 2.67, 2.67, 2.67, 2.67, 2.67, 2.67]}, "next_atom_beyond_those_A": 3.8, "Voronoi_volume_A3": 13.5, "from_the_nearest_Rh_site_A": 0.0, "Bader_charge_e": 1.19}, "emptiest_Rh_site_before_it_was_emptied": {"neighbours_A": {"Rh": [2.69, 2.69, 2.69, 2.69, 2.69, 2.69, 2.69, 2.69, 2.69, 2.69, 2.69, 2.69]}, "next_atom_beyond_those_A": 3.8, "Voronoi_volume_A3": 13.7}, "nearest_atom_to_that_site_now_A": 2.63, "W_to_that_A": 7.11, "over_the_lowest_form_eV": {"r²SCAN": 0.05}}, {"form": "C", "W": {"neighbours_A": {"Rh": [2.62, 2.62, 2.62, 2.62, 2.67, 2.67, 2.67, 2.69, 2.69, 2.69, 2.69]}, "next_atom_beyond_those_A": 3.75, "Voronoi_volume_A3": 14.3, "from_the_nearest_Rh_site_A": 0.04, "Bader_charge_e": 1.18}, "emptiest_Rh_site_before_it_was_emptied": {"neighbours_A": {"Rh": [2.69, 2.69, 2.69, 2.69, 2.69, 2.69, 2.69, 2.69, 2.69, 2.69, 2.69, 2.69]}, "next_atom_beyond_those_A": 3.8, "Voronoi_volume_A3": 13.7}, "nearest_atom_to_that_site_now_A": 2.62, "W_to_that_A": 2.65, "over_the_lowest_form_eV": {"r²SCAN": 0.16}}], "lowest_form_over_the_lowest_state_of_W_here_eV": {"r²SCAN": 1.73, "PBEsol": 1.96, "RPBE": 1.62}, "main_hops": [{"hop": 1, "between_forms": ["C", "C"], "atoms_that_move_A": [["W", 2.61]], "W_at_the_top": {"neighbours_A": {"Rh": [2.43, 2.43, 2.43, 2.43, 2.89, 2.89, 2.91, 2.91]}, "next_atom_beyond_those_A": 3.53, "Voronoi_volume_A3": 16.9, "Bader_charge_e": 1.17}, "top_over_its_two_ends_eV": {"r²SCAN": [2.28, 2.28]}, "top_over_the_lowest_form_eV": {"r²SCAN": 2.44}}], "lowest_route_in_any_direction": {"hops_in_a_repeat": 4, "repeat_A": 2.69, "highest_hop": 1, "migration_barrier_eV": {"r²SCAN": 2.44, "PBEsol": 2.48, "RPBE": 2.28}}}, {"defect": "W as an interstitial, or on a site beside an interstitial Rh atom", "not_calculated": "The learned potential put this defect's forms, and any routes that it found, over 1 eV above another's."}], "at_the_boundary": [{"defect": "W on a site", "searched": {"PET-MAD": {"starts": 15, "forms": 3}, "r²SCAN": {"forms": 3}}, "forms": [{"form": "A", "W": {"height_A": 2.17, "neighbours_A": {"Rh": [2.66, 2.66, 2.66, 2.66, 2.66, 2.66, 2.66, 2.66, 2.67, 2.69, 2.69, 2.69]}, "next_atom_beyond_those_A": 3.79, "Voronoi_volume_A3": 13.5, "from_the_nearest_Rh_site_A": 0.03, "Bader_charge_e": 1.18}, "over_the_lowest_form_eV": {"r²SCAN": 0.0}}, {"form": "B", "W": {"height_A": 0.0, "neighbours_A": {"Rh": [2.66, 2.66, 2.66, 2.66, 2.66, 2.66, 2.68, 2.68, 2.68, 2.68, 2.68, 2.68]}, "next_atom_beyond_those_A": 3.81, "Voronoi_volume_A3": 13.5, "from_the_nearest_Rh_site_A": 0.01, "Bader_charge_e": 1.17}, "over_the_lowest_form_eV": {"r²SCAN": 0.04}}, {"form": "C", "W": {"height_A": 4.39, "neighbours_A": {"Rh": [2.67, 2.67, 2.67, 2.67, 2.67, 2.67, 2.67, 2.67, 2.67, 2.67, 2.67, 2.67]}, "next_atom_beyond_those_A": 3.8, "Voronoi_volume_A3": 13.4, "from_the_nearest_Rh_site_A": 0.0, "Bader_charge_e": 1.18}, "over_the_lowest_form_eV": {"r²SCAN": 0.1}}], "lowest_form_over_the_lowest_state_of_W_here_eV": {"r²SCAN": 0.0, "PBEsol": 0.0, "RPBE": 0.0}}, {"defect": "W in place of Rh, with one Rh vacancy", "searched": {"PET-MAD": {"starts": 59, "forms": 28, "paths": 29}, "r²SCAN": {"forms": 4, "paths": 2}}, "forms": [{"form": "A", "W": {"height_A": 0.0, "neighbours_A": {"Rh": [2.65, 2.65, 2.65, 2.65, 2.65, 2.65, 2.69, 2.69, 2.69, 2.72, 2.72, 2.72]}, "next_atom_beyond_those_A": 3.81, "Voronoi_volume_A3": 13.6, "from_the_nearest_Rh_site_A": 0.01, "Bader_charge_e": 1.2}, "emptiest_Rh_site_before_it_was_emptied": {"height_A": 0.0, "neighbours_A": {"Rh": [2.69, 2.69, 2.69, 2.69, 2.69, 2.69, 2.69, 2.69, 2.69, 2.69, 2.69, 2.69]}, "next_atom_beyond_those_A": 3.8, "Voronoi_volume_A3": 13.8}, "nearest_atom_to_that_site_now_A": 2.65, "W_to_that_A": 5.37, "over_the_lowest_form_eV": {"r²SCAN": 0.0}}, {"form": "B", "W": {"height_A": 2.17, "neighbours_A": {"Rh": [2.66, 2.66, 2.66, 2.67, 2.67, 2.67, 2.68, 2.68, 2.68, 2.71, 2.71, 2.71]}, "next_atom_beyond_those_A": 3.79, "Voronoi_volume_A3": 13.6, "from_the_nearest_Rh_site_A": 0.03, "Bader_charge_e": 1.21}, "emptiest_Rh_site_before_it_was_emptied": {"height_A": 2.2, "neighbours_A": {"Rh": [2.68, 2.68, 2.68, 2.69, 2.69, 2.69, 2.69, 2.69, 2.69, 2.69, 2.69, 2.69]}, "next_atom_beyond_those_A": 3.8, "Voronoi_volume_A3": 13.7}, "nearest_atom_to_that_site_now_A": 2.64, "W_to_that_A": 5.37, "over_the_lowest_form_eV": {"r²SCAN": 0.02}}, {"form": "C", "W": {"height_A": 0.0, "neighbours_A": {"Rh": [2.61, 2.62, 2.63, 2.64, 2.65, 2.65, 2.68, 2.68, 2.69, 2.7, 2.7]}, "next_atom_beyond_those_A": 3.75, "Voronoi_volume_A3": 14.3, "from_the_nearest_Rh_site_A": 0.04, "Bader_charge_e": 1.17}, "emptiest_Rh_site_before_it_was_emptied": {"height_A": 0.0, "neighbours_A": {"Rh": [2.69, 2.69, 2.69, 2.69, 2.69, 2.69, 2.69, 2.69, 2.69, 2.69, 2.69, 2.69]}, "next_atom_beyond_those_A": 3.8, "Voronoi_volume_A3": 13.8}, "nearest_atom_to_that_site_now_A": 2.62, "W_to_that_A": 2.65, "over_the_lowest_form_eV": {"r²SCAN": 0.28}}], "lowest_form_over_the_lowest_state_of_W_here_eV": {"r²SCAN": 1.47, "PBEsol": 1.69, "RPBE": 1.38}, "main_hops": [{"hop": 1, "between_forms": ["C", "C"], "atoms_that_move_A": [["W", 2.61]], "W_at_the_top": {"height_A": 0.0, "neighbours_A": {"Rh": [2.37, 2.46, 2.47, 2.49, 2.81, 2.81, 2.81, 2.81]}, "next_atom_beyond_those_A": 3.41, "Voronoi_volume_A3": 16.6, "Bader_charge_e": 1.18}, "top_over_its_two_ends_eV": {"r²SCAN": [1.95, 1.95]}, "top_over_the_lowest_form_eV": {"r²SCAN": 2.24}}], "lowest_route_along_[1-10]": {"hops_in_a_repeat": 4, "repeat_A": {"[1-10]": 1.34, "[11-2]": 2.33}, "highest_hop": 1, "migration_barrier_eV": {"r²SCAN": 2.24, "PBEsol": 2.28, "RPBE": 2.09}}, "lowest_route_along_[11-2]": {"hops_in_a_repeat": 4, "repeat_A": {"[1-10]": 1.34, "[11-2]": 2.33}, "highest_hop": 1, "migration_barrier_eV": {"r²SCAN": 2.24, "PBEsol": 2.28, "RPBE": 2.09}}}, {"defect": "W as an interstitial, or on a site beside an interstitial Rh atom", "not_calculated": "The learned potential put this defect's forms, and any routes that it found, over 1 eV above another's."}], "result": {"in the perfect crystal": {"carried_in_r²SCAN_by": "W in place of Rh, with one Rh vacancy", "activation_energy_eV": {"r²SCAN": 4.17, "PBEsol": 4.44, "RPBE": 3.9}}, "along [1-10]": {"carried_in_r²SCAN_by": "W in place of Rh, with one Rh vacancy", "activation_energy_eV": {"r²SCAN": 3.7, "PBEsol": 3.97, "RPBE": 3.47}}, "along [11-2]": {"carried_in_r²SCAN_by": "W in place of Rh, with one Rh vacancy", "activation_energy_eV": {"r²SCAN": 3.7, "PBEsol": 3.97, "RPBE": 3.47}}, "segregation_energy_eV_negative_if_bound": {"r²SCAN": -0.06, "PBEsol": -0.07, "RPBE": -0.05}, "easiest_top_over_the_lowest_state_in_the_perfect_crystal_eV": {"r²SCAN": 3.64, "PBEsol": 3.91, "RPBE": 3.41}, "easiest_direction_less_the_perfect_crystal_eV": {"r²SCAN": -0.47, "PBEsol": -0.46, "RPBE": -0.43}, "agreement": "The methods agree on the sign. In r²SCAN, PBEsol and RPBE the activation energy is lower along the boundary. They span 0.04 eV, or 9% of the largest.", "with_the_segregation_energy_counted": {"about": "That difference plus the segregation energy is the change in the activation energy of the flux of W, while it's dilute and in equilibrium with the perfect crystal. A strongly bound one soon fills its sites, and then gains less.", "easiest_direction_less_the_perfect_crystal_eV": {"r²SCAN": -0.53, "PBEsol": -0.53, "RPBE": -0.49}, "agreement": "The methods agree on the sign. In r²SCAN, PBEsol and RPBE that flux has a lower activation energy along the boundary. They span 0.04 eV, or 8% of the largest."}, "log10_rates": {"about": "The common logarithm of (kT/h) exp(−E/kT), per second, with that activation energy as E. The prefactor is assumed, and entropies and correlation are left out, so it may be off by a few powers of ten.", "at_100_C": {"easiest direction": {"r²SCAN": -37.1, "PBEsol": -40.7, "RPBE": -34.0, "spread": 6.7}, "perfect crystal": {"r²SCAN": -43.4, "PBEsol": -47.1, "RPBE": -39.8, "spread": 7.3}}, "at_400_C": {"easiest direction": {"r²SCAN": -14.6, "PBEsol": -16.6, "RPBE": -12.8, "spread": 3.8}, "perfect crystal": {"r²SCAN": -18.1, "PBEsol": -20.1, "RPBE": -16.1, "spread": 4.0}}}}, "structures": {"of": "W in place of Rh, with one Rh vacancy, at the boundary, relaxed in r²SCAN", "cell_A": [[8.0623, 4.6548, 0.0], [-8.0623, 4.6548, 0.0], [0.0, 0.0, 26.3366]], "boundary_at_z_A": 13.17, "symbols": "Rh Rh Rh Rh Rh Rh Rh Rh Rh Rh Rh Rh Rh Rh Rh Rh Rh Rh Rh Rh Rh Rh Rh Rh Rh Rh Rh Rh Rh Rh Rh Rh Rh Rh Rh Rh Rh Rh Rh Rh Rh Rh Rh Rh Rh Rh Rh Rh Rh Rh Rh Rh Rh Rh Rh Rh Rh Rh Rh Rh Rh Rh Rh Rh Rh Rh Rh Rh Rh Rh Rh Rh Rh Rh Rh Rh Rh Rh Rh Rh Rh Rh Rh Rh Rh Rh Rh Rh Rh Rh Rh Rh Rh Rh Rh Rh Rh Rh Rh Rh Rh Rh Rh Rh Rh Rh Rh Rh Rh Rh Rh Rh Rh Rh Rh Rh Rh Rh Rh Rh Rh Rh Rh Rh Rh Rh Rh Rh Rh Rh Rh Rh Rh Rh Rh Rh Rh Rh Rh Rh Rh Rh W", "lowest_form_A": [[-3.36, 5.82, 0.0], [-2.02, 3.49, 0.0], [-0.67, 5.82, 0.0], [0.67, 8.15, 0.0], [0.67, 3.49, 0.0], [2.02, 5.82, 0.0], [3.36, 8.15, 0.0], [2.02, 1.16, 0.0], [3.36, 3.49, 0.0], [4.7, 5.82, 0.0], [6.05, 3.49, 0.0], [7.39, 5.82, 0.0], [-4.7, 5.04, 2.2], [-2.02, 6.59, 4.39], [-3.36, 5.82, 6.6], [-4.7, 5.04, 8.8], [-2.03, 6.59, 11.01], [-2.03, 6.59, 15.33], [-4.7, 5.04, 17.54], [-3.36, 5.82, 19.74], [-2.02, 6.59, 21.94], [-4.7, 5.04, 24.13], [-3.36, 2.72, 2.2], [-0.67, 4.26, 4.4], [-2.02, 3.49, 6.6], [-3.37, 2.7, 8.77], [-0.66, 4.27, 10.98], [-2.02, 3.49, 13.17], [-0.66, 4.27, 15.36], [-3.37, 2.7, 17.57], [-2.03, 3.49, 19.74], [-0.67, 4.26, 21.94], [-3.36, 2.72, 24.13], [-2.02, 5.04, 2.2], [0.67, 6.59, 4.39], [-0.68, 5.81, 6.59], [-2.02, 5.04, 8.8], [0.69, 6.58, 11.0], [-0.65, 5.8, 13.17], [0.69, 6.58, 15.34], [-2.02, 5.04, 17.54], [-0.68, 5.82, 19.75], [0.67, 6.59, 21.95], [-2.02, 5.04, 24.13], [-0.67, 7.37, 2.2], [2.01, 8.92, 4.4], [0.67, 8.14, 6.58], [-0.66, 7.37, 8.77], [2.0, 8.9, 10.98], [0.68, 8.12, 13.17], [2.0, 8.9, 15.36], [-0.66, 7.37, 17.57], [0.67, 8.14, 19.75], [2.01, 8.92, 21.94], [-0.68, 7.37, 24.13], [-0.67, 2.71, 2.2], [2.01, 4.26, 4.39], [0.66, 3.49, 6.58], [-0.68, 2.71, 8.79], [2.01, 4.28, 11.0], [0.68, 3.5, 13.17], [2.01, 4.28, 15.33], [-0.68, 2.71, 17.55], [0.66, 3.49, 19.75], [2.01, 4.27, 21.95], [-0.67, 2.71, 24.13], [0.67, 5.04, 2.2], [3.36, 6.59, 4.39], [2.01, 5.82, 6.59], [0.67, 5.05, 8.79], [3.34, 6.58, 11.0], [3.34, 6.58, 15.33], [0.67, 5.05, 17.55], [2.01, 5.82, 19.74], [3.36, 6.59, 21.95], [0.67, 5.04, 24.14], [2.01, 7.37, 2.2], [4.7, 8.92, 4.39], [3.36, 8.14, 6.59], [2.02, 7.36, 8.79], [4.7, 8.93, 11.01], [3.33, 8.12, 13.17], [4.7, 8.93, 15.33], [2.02, 7.36, 17.55], [3.36, 8.15, 19.75], [4.7, 8.92, 21.94], [2.01, 7.37, 24.14], [0.67, 0.39, 2.2], [3.36, 1.94, 4.39], [2.01, 1.17, 6.6], [0.67, 0.39, 8.79], [3.36, 1.93, 11.01], [2.01, 1.16, 13.17], [3.36, 1.93, 15.33], [0.67, 0.39, 17.55], [2.01, 1.17, 19.74], [3.36, 1.94, 21.94], [0.67, 0.39, 24.13], [2.02, 2.71, 2.2], [4.7, 4.27, 4.4], [3.36, 3.49, 6.59], [2.0, 2.72, 8.77], [4.68, 4.28, 10.98], [3.35, 3.52, 13.17], [4.68, 4.28, 15.36], [2.0, 2.72, 17.57], [3.36, 3.49, 19.75], [4.7, 4.27, 21.94], [2.01, 2.71, 24.13], [3.36, 5.04, 2.2], [6.04, 6.59, 4.39], [4.7, 5.81, 6.58], [3.35, 5.04, 8.79], [6.03, 6.6, 10.98], [4.67, 5.82, 13.17], [6.03, 6.6, 15.36], [3.35, 5.04, 17.55], [4.7, 5.81, 19.75], [6.04, 6.59, 21.94], [3.36, 5.04, 24.14], [4.7, 2.71, 2.2], [7.39, 4.26, 4.39], [6.05, 3.48, 6.6], [4.7, 2.71, 8.8], [7.38, 4.25, 10.98], [6.03, 3.49, 13.17], [7.38, 4.26, 15.36], [4.7, 2.71, 17.54], [6.05, 3.48, 19.74], [7.39, 4.26, 21.94], [4.7, 2.71, 24.13], [6.04, 5.04, 2.2], [8.73, 6.59, 4.39], [7.39, 5.82, 6.59], [6.04, 5.04, 8.79], [8.74, 6.59, 10.98], [7.38, 5.82, 13.17], [8.74, 6.6, 15.36], [6.04, 5.04, 17.55], [7.39, 5.82, 19.75], [8.73, 6.59, 21.94], [6.04, 5.04, 24.13], [-3.37, 5.82, 13.17]], "top_of_the_easiest_route_A": [[-3.36, 5.82, 0.0], [-2.02, 3.49, 0.0], [-0.67, 5.82, 0.0], [0.67, 8.15, 0.0], [0.67, 3.49, 0.0], [2.02, 5.82, 0.0], [3.36, 8.15, 0.0], [2.02, 1.16, 0.0], [3.36, 3.49, 0.0], [4.7, 5.82, 0.0], [6.05, 3.49, 0.0], [7.39, 5.82, 0.0], [-4.7, 5.04, 2.2], [-2.02, 6.59, 4.39], [-3.36, 5.82, 6.59], [-4.72, 5.06, 8.76], [-2.06, 6.56, 11.06], [-2.06, 6.56, 15.27], [-4.72, 5.06, 17.58], [-3.36, 5.82, 19.75], [-2.02, 6.59, 21.94], [-4.7, 5.04, 24.14], [-3.36, 2.71, 2.2], [-0.67, 4.27, 4.39], [-2.01, 3.49, 6.59], [-3.35, 2.7, 8.76], [-0.73, 4.24, 11.06], [-0.73, 4.24, 15.27], [-3.36, 2.7, 17.58], [-2.01, 3.49, 19.75], [-0.67, 4.27, 21.94], [-3.36, 2.71, 24.14], [-2.02, 5.04, 2.2], [0.67, 6.59, 4.39], [-0.68, 5.82, 6.59], [-2.02, 5.04, 8.79], [0.7, 6.61, 10.95], [-0.46, 5.94, 13.17], [0.7, 6.61, 15.38], [-2.02, 5.04, 17.55], [-0.68, 5.82, 19.75], [0.67, 6.59, 21.94], [-2.02, 5.04, 24.14], [-0.67, 7.37, 2.2], [2.01, 8.92, 4.39], [0.67, 8.14, 6.59], [-0.67, 7.36, 8.79], [2.01, 8.94, 10.96], [0.7, 8.2, 13.17], [2.01, 8.94, 15.37], [-0.67, 7.36, 17.55], [0.67, 8.14, 19.74], [2.01, 8.92, 21.94], [-0.67, 7.37, 24.13], [-0.67, 2.71, 2.2], [2.01, 4.26, 4.39], [0.67, 3.49, 6.6], [-0.68, 2.72, 8.81], [1.99, 4.26, 10.98], [0.65, 3.47, 13.17], [1.99, 4.26, 15.36], [-0.68, 2.72, 17.53], [0.67, 3.49, 19.74], [2.01, 4.26, 21.94], [-0.67, 2.71, 24.14], [0.67, 5.04, 2.2], [3.36, 6.59, 4.39], [2.01, 5.82, 6.59], [0.66, 5.05, 8.79], [3.37, 6.58, 10.96], [2.08, 5.81, 13.17], [3.37, 6.58, 15.37], [0.66, 5.05, 17.55], [2.01, 5.82, 19.74], [3.36, 6.59, 21.94], [0.67, 5.04, 24.13], [2.01, 7.37, 2.2], [4.7, 8.92, 4.39], [3.36, 8.15, 6.57], [2.02, 7.37, 8.77], [4.65, 8.89, 10.93], [3.39, 8.16, 13.17], [4.65, 8.89, 15.4], [2.02, 7.37, 17.56], [3.36, 8.15, 19.76], [4.7, 8.92, 21.95], [2.01, 7.37, 24.13], [0.67, 0.39, 2.2], [3.36, 1.94, 4.39], [2.01, 1.16, 6.58], [0.66, 0.39, 8.79], [3.35, 1.93, 11.0], [2.06, 1.18, 13.17], [3.35, 1.93, 15.34], [0.66, 0.39, 17.55], [2.01, 1.16, 19.75], [3.36, 1.94, 21.95], [0.67, 0.39, 24.13], [2.01, 2.71, 2.2], [4.7, 4.26, 4.39], [3.36, 3.49, 6.59], [2.01, 2.72, 8.79], [4.69, 4.25, 10.98], [3.38, 3.48, 13.17], [4.7, 4.25, 15.35], [2.01, 2.72, 17.55], [3.36, 3.49, 19.74], [4.7, 4.26, 21.94], [2.01, 2.71, 24.13], [3.36, 5.04, 2.2], [6.04, 6.59, 4.39], [4.7, 5.81, 6.58], [3.36, 5.03, 8.79], [6.03, 6.59, 11.0], [4.74, 5.84, 13.17], [6.03, 6.59, 15.34], [3.36, 5.03, 17.55], [4.7, 5.81, 19.75], [6.04, 6.59, 21.95], [3.36, 5.04, 24.13], [4.7, 2.71, 2.2], [7.39, 4.26, 4.39], [6.04, 3.49, 6.6], [4.71, 2.7, 8.8], [7.37, 4.25, 10.98], [6.02, 3.48, 13.17], [7.37, 4.25, 15.36], [4.7, 2.7, 17.53], [6.04, 3.49, 19.74], [7.39, 4.26, 21.94], [4.7, 2.71, 24.14], [6.04, 5.04, 2.2], [8.73, 6.59, 4.39], [7.39, 5.82, 6.59], [6.04, 5.03, 8.79], [8.71, 6.6, 10.98], [7.39, 5.84, 13.17], [8.71, 6.6, 15.35], [6.04, 5.03, 17.55], [7.39, 5.82, 19.74], [8.73, 6.59, 21.94], [6.04, 5.04, 24.13], [-2.52, 4.76, 13.17]]}, "run_times": ["search for forms and paths on the learned potential PET-MAD, 12 runs (107 to 144 atoms): 2 to 2,381 s each on 8 vCPUs (AMD EPYC, Intel Xeon).", "search for forms and paths on the learned potential PET-MAD, 2 runs (143 to 145 atoms): 344 to 5,641 s each on 16 vCPUs (AMD EPYC).", "force constants on the learned potential PET-MAD, from which DFT's optimiser starts, 7 runs (143 to 144 atoms): 41 to 94 s each on 8 vCPUs (AMD EPYC, Intel Xeon).", "r²SCAN relaxations of forms, paths and saddles in the DFT code, 7 runs (143 to 144 atoms): 15 to 42 s each on one H100.", "r²SCAN single point, with a search for lower electronic states, in the DFT code, 12 runs (107 to 144 atoms): 35 to 67 s each on one H100.", "PBEsol stresses of the perfect crystal, for its lattice, in the DFT code (1 atoms): 6 s on 16 vCPUs (AMD EPYC).", "PBEsol single point, with a search for lower electronic states, in the DFT code, 5 runs (143 to 144 atoms): 26 to 28 s each on one H100.", "RPBE stresses of the perfect crystal, for its lattice, in the DFT code (1 atoms): 5 s on 16 vCPUs (AMD EPYC).", "RPBE single point, with a search for lower electronic states, in the DFT code, 5 runs (143 to 144 atoms): 30 to 37 s each on one H100.", "r²SCAN single point, with a search for lower electronic states, in the DFT code, 2 runs (108 to 144 atoms): 39 to 54 s each on one H200.", "PBEsol single point, with a search for lower electronic states, in the DFT code (144 atoms): 29 s on one H200.", "RPBE single point, with a search for lower electronic states, in the DFT code (144 atoms): 31 s on one H200.", "r²SCAN relaxations of forms, paths and saddles in the DFT code, 5 runs (107 to 108 atoms): 212 to 485 s each on 8 vCPUs (AMD EPYC, Intel Xeon).", "PBEsol single point, with a search for lower electronic states, in the DFT code, 5 runs (107 to 108 atoms): 139 to 406 s each on 8 vCPUs (AMD EPYC, AMD EPYC 9755, Intel Xeon, Intel Xeon 6975P-C).", "RPBE single point, with a search for lower electronic states, in the DFT code, 5 runs (107 to 108 atoms): 259 to 423 s each on 8 vCPUs (AMD EPYC, AMD EPYC 9755, Intel Xeon, Intel Xeon 6975P-C)."]}